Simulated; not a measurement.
{"material": "P6₃mc MoN(10-10) on F-43m ZnSe(100)", "family": "metals on semiconductors and insulators", "design": {"substrate": "ZnSe", "film": "MoN", "fit": 1}, "method": "One abrupt interface between two stoichiometric slabs in vacuum, at 0 K, with the film strained to the substrate. Indices are on the axes of each space group's standard setting. Each crystal was relaxed beforehand in r²SCAN+rVV10 in VASP. The learned potential PET-MAD ranked its faces and endings, and with D3 chose the arrangement, and but for magnetic metals and some other magnets set the film's thinning and inner displacements and each slab's far face, which DFT holds as they are. r²SCAN+rVV10 in our DFT code (PAW, 480 eV, dipole correction) relaxed up to 6 Å on each side of the interface, and the same atoms of each slab alone, for up to three pairs of endings. The values are those of the pair with the highest work of separation less the cost of its two cuts, which is the potential's less what the bare slabs gain in DFT. That pair's bare film is then compared, by its shape, with a table, made once beforehand, of the substrates that this library's calculations relaxed for the same cut of its face. Here the most like of them lies clearly above the lowest in a cell that tiles this one, of those with no more paired anions. So the film is also started from that lowest slab, strained to fit, and relaxed and run in the same way as the search's. It ends 0.20 J/m² lower, so the work of separation, the film's bare levels and the dipole are that film's. Band edges are those of the unstrained bulk crystals in HSE06, plus any spin–orbit shift, lined up by the atoms' potentials in each slab's middle, and followed to the interface along any field there. The spin–orbit shifts of ZnSe are from r²SCAN in VASP.", "check_against_measurements": {"summary": "The barriers were compared with published measurements on 249 pairs, whatever face was measured and with a pair's two barriers related by its measured gap, and were 0.45 eV off for electrons and 0.53 for holes (root mean square), with the largest misses on wide gaps. Their differences between two substrates under one metal beat predicting none, though for electrons only narrowly without the gaps of over 5 eV, but those between two metals on one substrate didn't: they were 0.44 eV off against 0.38, though 70% of those measured at 0.2 eV or more had the right sign. The works were compared with those of 62 pairs, mostly from liquid drops on ceramics or glass and then raised by 28% (the median by which the solid metals' calculated surface energies exceed their liquids' measured surface tensions), and were 0.76 J/m² too high on average, most of all on nitrides, SiC and diamond, and their differences were worse than predicting none (1.04 against 0.54 J/m²). The dipole is unchecked. Where two metals' barriers were calculated to differ by 0.65 eV or more, the measured difference was typically a third of that, so a ranking of metals is the calculation's, and may not hold in real contacts. The 25 electron barriers that were calculated at 0.6 eV or less, with 1.5 eV or more for holes, were 0.5 eV too low on average. About a fifth of the library was added after this comparison: most of its magnets, ordered alloys and semimetals, every crystal of over 24 atoms, and those with Pr, Nd or a noble gas. Eleven electron barriers with those metals, seven of them Cr's, were then 0.77 eV off, or 0.43 without Cr on BN, which was 2.2 eV too low. Three more were stopped unfinished.", "properties": {"electron barrier": {"bar": "missed, with an error in a change of substrate of 0.63 eV, against a bar of 0.40 and 1.31 for predicting no change", "least_change_taken_as_resolved": "0.65 eV"}, "hole barrier": {"bar": "missed, with an error in a change of substrate of 0.80 eV, against a bar of 0.40 and 1.71 for predicting no change", "least_change_taken_as_resolved": "0.8 eV"}}, "failed": {"a barrier's change between two metals on one substrate": "an error of 0.44 eV, against a bar of 0.40 and 0.38 for predicting no change", "work of separation": "an error in a change of 1.04 J/m², against a bar of 0.45 and 0.54 for predicting no change"}}, "known_limit": "Against measurements of liquid metals on crystals with a gap, this method's works of separation did worse than predicting no change. They are those of ideal, clean faces, and can be many times the measured ones, above all on diamond, SiC and nitrides. Our DFT code often warns that a k-mesh, which is shifted off Γ, lacks the crystal's symmetry. For 107 bulk crystals with that warning, the HSE06 gaps were within 0.1 eV of VASP's. Its effect on the slabs is untested.", "warnings": ["Nothing tests how far the two crystals would react in time, or whether this interface could be grown. Other faces, endings or oxygen contents can give very different values."], "caution": "Some of these results are doubtful; see the notes after them.", "substrate": {"formula": "ZnSe", "space_group": "F-43m", "lattice_lengths_A": [5.645, 5.645, 5.645], "face": "(100)", "cells_in_the_ending": 2, "outer_planes_before_relaxing": "Se, Zn₂ at 1.4 Å, Se₂ at 2.8 Å", "on_the_relaxed_bare_face": "each element's outermost atom lies at a depth of 0.0 Å for Se and 1.7 Å for Zn", "hse06_gap_eV": 2.34, "r2scan_rvv10_gap_without_spin_orbit_coupling_eV": 1.87, "spin_orbit_coupling_included": true, "bare_ionisation_energy_eV": null, "bare_electron_affinity_eV": null}, "film": {"formula": "MoN", "space_group": "P6_3mc", "lattice_lengths_A": [5.733, 5.733, 5.637], "face": "(10-10)", "cells_in_the_ending": 1, "outer_planes_before_relaxing": "N₂, Mo₄ at 0.8 Å, N₂ at 1.7 Å, N₂ at 2.5 Å", "on_the_relaxed_bare_face": "each element's outermost atom lies at a depth of 0.0 Å for N and 0.8 Å for Mo", "note": "The lattice lengths are the unstrained crystal's, and the bare levels the strained film's.", "bare_work_function_eV": 4.78}, "fit": "1 cell of MoN(10-10) on 2 of ZnSe(100), with [1-210] along [001], in 31.9 Å² and 76 atoms; the film is strained by +0.1% and −1.6% in the plane and +1.4% along its normal", "values": {"electron_barrier_eV": 0.95, "hole_barrier_eV": 1.4, "work_of_separation_J_per_m2": null, "shortest_distance_across_A": 2.04, "interface_dipole_eV": null}, "standard_errors": {"interface_dipole_eV": null}, "definitions": {"electron_barrier_eV": "The substrate's conduction edge less the Fermi level.", "hole_barrier_eV": "The Fermi level less the substrate's valence edge.", "work_of_separation_J_per_m2": "The energy to part the interface into two relaxed slabs, with the film still strained.", "shortest_distance_across_A": "The shortest distance between an atom of the substrate and one of the film.", "interface_dipole_eV": "How far joining raises the film's levels against the substrate's, from where a common vacuum level puts them.", "standard_errors": "Rough allowances for tied endings or joined cells, a field in a slab, charge in r²SCAN's bands or a semimetal's gap on the k-mesh. They aren't statistical, and leave out the method's own error."}, "search": ["ZnSe(100) is made neutral by a partly filled outer plane, and ends, before relaxing and in 2 cells of its face, in Se, Zn₂ at 1.4 Å, Se₂ at 2.8 Å", "MoN ends, before relaxing and in one cell of its face, in N₂, Mo₄ at 0.8 Å, N₂ at 1.7 Å, N₂ at 2.5 Å"], "other_endings": null, "bonding": "shortest distance across 2.04 Å (N–Zn, the film's atom first); contacts within 1.17 times their covalent radii and 0.7 Å of both atoms' shortest: N–Zn 6.3 per nm² at 2.04 Å, Mo–Se 6.3 per nm² at 2.53–2.55 Å", "structure": {"cell_A": [[3.991, 3.991, 0.0], [-3.991, 3.991, 0.0], [0.0, 0.0, 48.0]], "symbols": "Se Zn Zn Se Se Zn Zn Se Se Zn Zn Se Se Zn Zn Se Se Zn Zn Se Se Zn Zn Se Se Zn Zn Se N N Mo Mo Mo Mo N N N N Mo Mo Mo Mo N N N N Mo Mo Mo Mo N N N N Mo Mo Mo Mo N N N N Mo Mo Mo Mo N N N N Mo Mo Mo Mo N N", "substrate_atoms": 28, "positions_from_the_learned_potential_A": [[-0.01, 1.99, 6.81], [-0.0, 0.49, 8.53], [-0.0, 3.5, 8.53], [1.99, 3.99, 9.85], [-2.0, 3.99, 9.85], [-1.97, 5.99, 11.28], [1.98, 5.99, 11.28], [-0.0, 2.0, 12.69], [-0.0, 5.99, 12.69], [0.0, 0.0, 14.1], [0.0, 3.99, 14.1], [2.0, 3.99, 15.51], [-2.0, 3.99, 15.51], [2.0, 2.0, 16.92], [-2.0, 2.0, 16.92], [0.0, 2.0, 18.33], [0.0, 5.99, 18.33], [0.0, 0.0, 19.74], [0.0, 3.99, 19.74], [2.0, 3.99, 21.21], [-1.99, 4.0, 21.12], [-1.92, 5.93, 22.57], [-2.05, 2.06, 22.54], [-0.01, 1.97, 23.87], [0.02, 5.97, 24.07], [3.64, 4.1, 25.41], [0.34, 3.79, 25.41], [-2.0, 4.08, 26.04], [-0.04, 5.95, 41.17], [-2.08, 4.0, 41.19], [1.88, 6.1, 40.44], [-0.19, 4.03, 40.43], [-2.01, 5.96, 40.4], [-0.05, 7.92, 40.41], [1.9, 4.01, 39.92], [-0.06, 1.98, 39.91], [0.94, 6.97, 38.87], [-1.06, 4.97, 38.86], [2.9, 3.02, 38.15], [0.9, 1.01, 38.15], [-1.06, 2.96, 38.02], [0.94, 4.98, 38.01], [2.97, 4.94, 37.21], [0.97, 2.94, 37.22], [-2.11, 4.02, 36.42], [-0.16, 6.07, 36.43], [-0.05, 4.04, 35.7], [1.87, 5.96, 35.68], [3.94, 4.04, 35.41], [1.87, 1.97, 35.43], [-0.17, 2.09, 34.69], [1.86, 4.03, 34.69], [-1.01, 4.92, 33.92], [0.97, 6.91, 33.89], [0.95, 1.0, 33.18], [2.89, 2.95, 33.18], [0.89, 4.95, 32.9], [-1.05, 2.99, 32.9], [0.98, 2.92, 32.18], [2.95, 4.93, 32.19], [-0.13, 6.02, 31.39], [-2.16, 4.07, 31.39], [1.93, 6.04, 30.59], [-0.13, 3.96, 30.62], [1.95, 2.01, 30.44], [3.87, 3.95, 30.44], [1.85, 4.04, 29.71], [-0.09, 1.99, 29.76], [0.89, 7.0, 28.82], [-1.0, 4.91, 28.85], [2.8, 2.95, 28.18], [0.97, 1.09, 28.14], [-1.13, 2.82, 28.06], [1.09, 5.03, 28.09], [3.0, 4.85, 27.22], [0.88, 3.09, 27.26]], "relaxed_positions_A": [[-0.01, 1.99, 6.81], [-0.0, 0.49, 8.53], [-0.0, 3.5, 8.53], [1.99, 3.99, 9.85], [-2.0, 3.99, 9.85], [-1.97, 5.99, 11.28], [1.98, 5.99, 11.28], [0.0, 2.0, 12.69], [0.0, 5.99, 12.69], [0.0, 0.0, 14.1], [0.0, 3.99, 14.1], [2.0, 3.99, 15.51], [-2.0, 3.99, 15.51], [2.0, 2.0, 16.92], [-2.0, 2.0, 16.92], [0.0, 2.0, 18.33], [0.0, 5.99, 18.33], [0.0, 0.0, 19.74], [0.0, 3.99, 19.74], [2.0, 3.99, 21.19], [-2.0, 4.0, 21.11], [-1.91, 5.93, 22.56], [-2.09, 2.07, 22.55], [-0.01, 2.0, 23.84], [-0.0, 5.97, 24.08], [3.61, 4.16, 25.41], [0.35, 3.75, 25.45], [-2.01, 4.06, 26.06], [-0.04, 5.96, 41.19], [-2.08, 4.01, 41.21], [1.88, 6.12, 40.45], [-0.19, 4.05, 40.45], [-2.01, 5.97, 40.42], [-0.05, 7.93, 40.42], [1.9, 4.02, 39.94], [-0.06, 1.99, 39.92], [0.94, 6.98, 38.89], [-1.06, 4.98, 38.88], [2.9, 3.03, 38.17], [0.9, 1.02, 38.16], [-1.06, 2.97, 38.04], [0.95, 4.99, 38.03], [2.97, 4.95, 37.22], [0.97, 2.96, 37.24], [-2.1, 4.03, 36.44], [-0.15, 6.08, 36.45], [-0.05, 4.05, 35.72], [1.87, 5.98, 35.7], [3.94, 4.05, 35.43], [1.87, 1.98, 35.45], [-0.17, 2.11, 34.71], [1.86, 4.05, 34.71], [-1.01, 4.93, 33.94], [0.98, 6.92, 33.9], [0.95, 1.01, 33.19], [2.89, 2.97, 33.2], [0.9, 4.97, 32.92], [-1.04, 3.0, 32.92], [0.99, 2.93, 32.18], [2.95, 4.95, 32.23], [-0.12, 6.02, 31.41], [-2.16, 4.08, 31.41], [1.98, 6.03, 30.61], [-0.13, 3.94, 30.62], [1.96, 2.01, 30.44], [3.88, 3.93, 30.44], [1.85, 4.04, 29.72], [-0.06, 1.99, 29.77], [0.9, 6.99, 28.84], [-0.99, 4.9, 28.85], [2.84, 2.92, 28.2], [0.97, 1.05, 28.19], [-1.13, 2.83, 28.09], [1.1, 5.03, 28.1], [2.99, 4.85, 27.22], [0.91, 3.06, 27.29]], "largest_force_eV_per_A": 0.077}, "notes_on_the_results": {"warnings": ["ZnSe's bare levels, and so the dipole, are those of its partly filled plane, and may be far from a real surface's. So may the line-up, where the crystals hardly bond.", "Alone, the slab of MoN has rearranged, moving an atom of N by 1.4 Å. Its bare levels are that slab's, and the work is measured against it.", "The joined cell is the search's own, and wasn't started again from the lower bare film, so it may not be the lowest. A lower one would have a higher work, and could have another line-up and dipole.", "The comparison with measurements had each search's own bare slabs and joined cell, so it doesn't test a work that is found this way.", "Another pair of endings ties with the first, in this ranking or in the potential's alone, so its values could have come first."], "why_null": "Values of bare_ionisation_energy_eV, bare_electron_affinity_eV, work_of_separation_J_per_m2, interface_dipole_eV and other_endings that aren't known to be sound are left out."}, "run_times": ["structure search with the learned potential PET-MAD and D3 (76 atoms): 209 s on 16 vCPUs (Intel Xeon).", "r²SCAN+rVV10 potentials and edges of a bulk crystal in our DFT code (2 atoms): 5 s on 16 vCPUs (Intel Xeon).", "HSE06 band edges of a bulk crystal in our DFT code (2 atoms): 6 s on 16 vCPUs (AMD EPYC).", "r²SCAN+rVV10 relaxation of a slab in our DFT code, 7 runs (28 to 76 atoms): 26 to 447 s each on 16 vCPUs (AMD EPYC, Intel Xeon).", "r²SCAN+rVV10 single point of a slab in our DFT code, 7 runs (28 to 76 atoms): 29 to 141 s each on 16 vCPUs (AMD EPYC, Intel Xeon).", "r²SCAN+rVV10 relaxation of the film that starts from the table's slab in our DFT code (48 atoms): 308 s on 16 vCPUs (Intel Xeon).", "r²SCAN+rVV10 single point of the film that starts from the table's slab in our DFT code (48 atoms): 49 s on 16 vCPUs (Intel Xeon).", "HSE06 band edges of ZnSe, at listed points and over the zone, in our DFT code (2 atoms): 10 s on 16 vCPUs (Intel Xeon)."]}